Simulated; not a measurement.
{"title": "C (adatom) + Ge (top layer) → C (top layer) + Ge (adatom), on Si(001)-2×1, with its top layer of Ge", "sort": "incorporation of an adatom", "process": "epitaxy on Si from the vapour, or its doping, pretreatment or contamination", "equation": "C (adatom) + Ge (top layer) → C (top layer) + Ge (adatom)", "surface": "Si(001)-2×1, with its top layer of Ge: rows of dimers, eight to a cell. It is clean.", "series": [{"series": "incorporation of an adatom, as the dopant changes (crystal: Si; face: (001)-2×1; cover: none; top layers: with its top layer of Ge)", "what_changes": "the dopant", "here": "C"}, {"series": "incorporation of an adatom, as the top layers change (dopant: C; crystal: Si; face: (001)-2×1; cover: none)", "what_changes": "the top layers", "here": "with its top layer of Ge"}], "method": {"slab": "The slab has 7 atomic layers, and was built at the bulk's r²SCAN+rVV10 lattice constants. Its lowest two layers are held, as is the underside's ending of H. The top's reconstruction and cover were chosen, and weren't tested against others. For this record DFT relaxed all but the 64 held atoms of the slab's 145 (Ge₁₆Si₉₆CH₃₂), in a periodic cell of 15.37 by 15.37 Å at 90° (2.36 nm²) that is 22.5 Å high.", "dft": "Plane-wave PAW DFT in our DFT code, with a cutoff of 510 eV (around which the plane waves fade out), the single k-point (0.25, 0.25), Gaussian smearing of 0.02 eV and a dipole correction. Structures were converged on r²SCAN+rVV10's own forces, to 0.03 eV/Å unless a doubt says otherwise, by our optimiser, in which a learned potential only chooses the next point. Each energy is then a single point with a search for lower electronic states, magnetic ones included. The values in HSE06-D3(BJ), rev-vdW-DF2 and RPBE are such single points on r²SCAN+rVV10's structures, and not those methods' own minima or saddles. RPBE has no dispersion term, so can put a state that dispersion binds, as it does a large adsorbed molecule, far too high.", "search": "Where a state's sites or forms were searched, that was done with the potential PET-MAD (PET-MAD-S 1.6, learned from r²SCAN without spin), with D3(BJ) added. DFT relaxed the lowest few, and its lowest is given, passing over any that were seen to have split or swapped atoms. A lower form may exist."}, "known_errors": ["This sort of energy hasn't been checked against measurements.", "On our structures, mostly of non-metals, VASP's single points repeated 133 of r²SCAN+rVV10's barriers to 0.008 eV on average (1% of their mean size), and 159 reaction energies to 0.012 eV (1%). A finer k-mesh moved such values by under 0.01 eV on average (under 1%), and by 0.17 eV at most.", "Energies are electronic ones, extrapolated to no smearing, with no zero-point, thermal or entropy terms and no spin–orbit coupling. They hold for this slab and coverage, and the slab's size wasn't varied for this case."], "values": [{"quantity": "incorporation energy", "definition": "The change in energy as an adatom of C and one Ge atom of the top layer swap roles, which is negative where that is favoured. Each adatom is in the lowest place that was found near the site, other than those in which it enters the lattice, which can be lower. The displaced atom is kept out of the dopant's own bonds to the layer below, where it can lie lower. No path between the two was calculated.", "eV": {"r²SCAN+rVV10": -2.0, "HSE06-D3(BJ)": -2.05, "rev-vdW-DF2": -2.11, "RPBE": -2.09}, "agreement": "The slab's 3 methods with dispersion agree on the sign, and span 0.11 eV, or 5% of r²SCAN+rVV10's value. RPBE, without dispersion, has the same sign as r²SCAN+rVV10."}], "notes": ["HSE06-D3(BJ)'s values are less sure, since the program warned of the state “C in the top layer, and the Ge atom that it displaced as an adatom nearby” (dispersion reference change)."], "states": {"about": "All of these are r²SCAN+rVV10's, unless a key names another method. An atom's number is its place in the cell, and a bonded neighbour is any atom within about 1.3 times the sum of the covalent radii, which at a saddle can be a mere contact. Bader's charges are left out where their basins were doubtful, and on a slab with covalent bonds between like atoms, where their signs can mislead. Löwdin's are on another scale, and are too positive by the electrons that their orbitals miss, as their mean shows. A slab's gap and edges are those of the whole thin slab at its k-points, surface states and underside included, so they aren't the material's own. Those points omit Γ, so they can overstate even the slab's gap, and serve only to compare states. The dipole is the whole cell's, and is positive where its positive end is on top.", "each": [{"state": "C as an adatom", "formula": "Ge₁₆Si₉₆CH₃₂", "forms_relaxed_by_dft": 4, "bonded_neighbours_Å": {"C145": "Ge15 1.86, Ge16 1.87", "Ge11": "Si27 2.45, Si23 2.46, Ge12 2.51"}, "loewdin_charges_e": {"C145": -0.56, "Ge11": -0.13, "mean of all atoms": 0.04}, "gap_eV": {"r²SCAN+rVV10": 0.65, "HSE06-D3(BJ)": 1.02}, "band_edges_from_the_vacuum_eV": {"r²SCAN+rVV10": {"highest_filled": -5.16, "lowest_empty": -4.51}, "HSE06-D3(BJ)": {"highest_filled": -5.28, "lowest_empty": -4.26}}, "dipole_e_Å": -0.19, "positions_Å": "Ge11 8.15 7.64 15.46; Ge12 10.53 7.65 14.65; Ge15 8.16 11.50 14.95; Ge16 11.01 11.63 15.12; Si23 7.76 5.87 13.79; Si27 7.76 9.42 13.81; C145 9.49 12.31 15.96"}, {"state": "C in the top layer, and the Ge atom that it displaced as an adatom nearby", "formula": "Ge₁₆Si₉₆CH₃₂", "forms_relaxed_by_dft": 8, "bonded_neighbours_Å": {"Ge145": "C11 2.01, Ge12 2.47, Ge15 2.95, Si27 2.81", "C11": "Si27 1.85, Si23 1.86, Ge145 2.01, Ge12 2.32"}, "loewdin_charges_e": {"Ge145": 0.31, "C11": -0.79, "mean of all atoms": 0.04}, "gap_eV": {"r²SCAN+rVV10": 0.79, "HSE06-D3(BJ)": 1.16}, "band_edges_from_the_vacuum_eV": {"r²SCAN+rVV10": {"highest_filled": -5.21, "lowest_empty": -4.42}, "HSE06-D3(BJ)": {"highest_filled": -5.32, "lowest_empty": -4.17}}, "dipole_e_Å": -0.02, "positions_Å": "C11 8.29 7.73 14.42; Ge12 10.55 7.77 14.93; Ge15 8.72 11.24 14.75; Si23 7.81 6.06 13.76; Si27 7.80 9.30 13.55; Ge145 8.61 8.66 16.17"}]}, "run_times": ["relaxations with the learned potential PET-MAD and D3(BJ), 2 runs (145 atoms): 277 to 416 s each on 8 vCPUs (AMD EPYC).", "r²SCAN+rVV10 relaxation in our DFT code, with the learned potential PET-MAD choosing the steps, 12 runs (145 atoms): 65 to 148 s each on 16 vCPUs (AMD EPYC).", "r²SCAN+rVV10 single point in our DFT code, with a search for lower electronic states, 12 runs (145 atoms): 87 to 234 s each on 16 vCPUs (AMD EPYC).", "rev-vdW-DF2 single point in our DFT code, with a search for lower electronic states, 2 runs (145 atoms): 62 to 117 s each on 16 vCPUs (AMD EPYC, Intel Xeon).", "RPBE single point in our DFT code, with a search for lower electronic states, 2 runs (145 atoms): 55 to 167 s each on 16 vCPUs (AMD EPYC, Intel Xeon).", "HSE06-D3(BJ) single point in our DFT code, with a search for lower electronic states (145 atoms): 28 s on one H100.", "HSE06-D3(BJ) single point in our DFT code, with a search for lower electronic states (145 atoms): 26 s on one H200."]}